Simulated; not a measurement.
{"reaction": "TiCpCl3 + SiH4 → Ti(SiH3)CpCl2 + HCl", "what": "Silylation in the gas: the SiH3 of SiH4 takes the place of Cl on Ti, and that leaves with its H.", "abbreviations": {"Cp": "cyclopentadienyl, C5H5"}, "about": "One reaction of two uncharged molecules in the gas. The first is a precursor for atomic layer or chemical vapour deposition, a fragment of one or the product of its earlier exchanges, and the other a co-reactant, etchant, by-product or radical that it may meet. Such reactions run where doses overlap, and are only analogues of those on a surface. The reaction was listed by rule, so the same pair may react faster in another way, and its molecules may never have been made. Each is taken as a monomer, though some, such as BH3 and many of Al's, dimerise. Formulas show which atoms are joined, and no multiple bonds.", "method": {"program": "PySCF 2.15.1, in Gaussian basis sets with density fitting. Elements beyond Kr have scalar-relativistic core potentials, and lighter ones no relativity.", "search": "The learned potential OrbMol-v2 searched each molecule's shapes, conformers and spins. It sought the path from random guesses with the bonds half made, and by drawing the free molecules together, and followed each saddle down on both sides. Isomers of one complex are taken to interconvert freely.", "structures": "The lowest few forms of each molecule and the lowest path's saddles were relaxed in ωB97X-D3(BJ), in def2-TZVP with def2-SVP on C and H. So were that path's intermediates, and the reactants' complex and the deepest one where the potential binds them by over 34 kJ/mol, in one whole spin. That functional also gave the harmonic vibrations (by finite differences), the dipoles, the Mayer bond orders and the Hirshfeld charges, whose free atoms are spherical, spin-restricted Hartree–Fock ones.", "energies": "Single points on those structures in def2-TZVPD, with no counterpoise correction. ωB97M-V is the main method, and each molecule has the spin that is lowest in it. Open shells are unrestricted, and so is a singlet saddle, pair's complex or molecule with a partly filled d shell, where ωB97X-D3(BJ) finds that lower. Those states were tested for stability only in that functional, from which the others start. The d⁰ molecules of Cr, Ru and Os were tested too, unless a doubt says otherwise, but are taken as open shells only where all four functionals prefer that by 8 kJ/mol or more, since exact exchange favours it. Other singlet molecules are restricted and untested. r²SCAN has no exact exchange, and usually puts barriers too low. Spin–orbit coupling is left out, but for the levels of free O, OH and halogen atoms, which are from separate first-order PBE0 runs in our DFT code.", "CCSD(T)": "On restricted Hartree–Fock orbitals with a frozen core, in def2-TZVPP, plus MP2's change on going to def2-QZVPP. It isn't extrapolated to a complete basis. Transition metals' outer s and p shells, and the d shells of Ga to Br and In to I, are correlated in these valence bases with no counterpoise correction, which overbinds their saddles and complexes (by up to 26 kJ/mol, or 39%, in a few tests in MP2).", "thermal_terms": "Ideal gases at 1 bar, of rigid rotors with unscaled harmonic vibrations, each in one conformer. The entropy of modes under about 100 cm⁻¹ is damped by Grimme's formula. All the methods share these terms.", "rates": "Transition-state theory from the free reactants over each saddle, with Eckart's tunnelling. That is in series with their meeting, as hard spheres 5 Å across, and with the products' parting, by detailed balance with such a meeting (or for a single product, with its falling apart at kT/h). They're forward rates, in the limit of high pressure, with any complex in a steady state. An error of 10 kJ/mol changes one eightfold at 300 °C. The shared entropies' error can be tenfold too, and isn't in the spread."}, "known_errors": ["Against measurements on small molecules, ωB97M-V missed three of our five marks. Its reaction enthalpies are off by 7 kJ/mol on average (8%) in 27 cases with no transition metal, which passed, and by 20 (24%) in 14 with one, which missed. Its 16 rates of abstraction are off threefold on average, which passed. Its 12 other rates are off twentyfold, and their changes between like cases by 106%, which missed. The worst are its only two of transition metals: Ti(NMe2)4 with NH3 is ten million times too slow, for no known reason, and Fe(CO)4 with H2, which changes spin, 20,000 times too fast. Its 20 activation energies are off by 7 kJ/mol (42%), which missed. In that order CCSD(T), which lacks that Ti case, is off by 6%, 16%, elevenfold, eightfold and 21%. Four more cases have no calculated rate. Nearly all the rates are of silanes and germanes, and none is of Mo, W, Ru, Rh or Ir, nor of an exchange between centres, a silylation, an addition to an oxo or a transfer of O.", "In 47 random cases with a rate, most of them small, a separate search from other random starts gave one over ten times higher in 1 (2%), by 300,000 times, and over ten times lower in 2.", "DFT refines only the potential's lowest saddle for a stage, unless that fails. "], "molecules": {"TiCpCl3": {"spin": "singlet", "reacting_bonds": ["Ti–Cl 2.21 Å, order 1.14"], "dipole_D": 4.82, "symmetry_number": 1}, "SiH4": {"spin": "singlet", "reacting_bonds": ["H–Si 1.48 Å, order 0.96"], "dipole_D": 0.0, "symmetry_number": 12}, "Ti(SiH3)CpCl2": {"spin": "singlet", "reacting_bonds": ["Ti–Si 2.51 Å, order 0.91"], "dipole_D": 4.17, "symmetry_number": 1}, "HCl": {"spin": "singlet", "reacting_bonds": ["H–Cl 1.28 Å, order 0.99"], "dipole_D": 1.26, "symmetry_number": 1}}, "reaction_enthalpy_at_298_K_kJ_mol": {"ωB97M-V": 126.9, "PW6B95-D3(BJ)": 133.6, "PBE0-D3(BJ)": 128.8, "r²SCAN-D4": 148.8, "CCSD(T)": 134.9, "range": "21.9 kJ/mol, 16% of their mean size", "signs": "agree"}, "of_which_zero_point_kJ_mol": -2.3, "reaction_entropy_at_298_K_J_mol_K": -9.7, "ωB97M-V_reaction_free_energy_at_1_bar_kJ_mol": {"100 °C": 130.8, "200 °C": 132.0, "300 °C": 133.0, "400 °C": 134.0}, "paths": [{"whole_spin": "singlet", "tries": 144, "path": "The lowest found. A lower one may exist.", "stages": [{"saddle_between": "the reactants' complex and the products' complex, by descents in DFT", "imaginary_mode_cm-1": "381i", "enthalpy_over_the_free_reactants_at_298_K_kJ_mol": {"ωB97M-V": 185.2, "PW6B95-D3(BJ)": 176.7, "PBE0-D3(BJ)": 167.9, "r²SCAN-D4": 182.0, "range": "17.3 kJ/mol, 10% of their mean size", "signs": "agree"}, "of_which_zero_point_kJ_mol": 0.8, "entropy_at_298_K_J_mol_K": -158.7, "parting": ["Ti–Cl 2.71 Å, order 0.44", "H–Si 2.03 Å, order 0.12"], "forming": ["Ti–Si 2.64 Å, order 0.79", "H–Cl 1.36 Å, order 0.71"], "charge_on_the_first_reactants_atoms_e": 0.03, "structure_Å": "Ti 0.00 0.00 0.00; C -1.55 1.33 1.09; H -2.22 1.94 0.49; C -0.26 1.70 1.52; H 0.25 2.64 1.29; C 0.30 0.60 2.22; H 1.31 0.56 2.64; C -0.64 -0.45 2.21; H -0.49 -1.44 2.64; C -1.79 -0.01 1.50; H -2.72 -0.57 1.37; Cl 0.51 -2.65 0.25; Cl 2.24 0.04 -0.22; Cl -0.44 1.31 -1.77; Si -2.07 -1.08 -1.24; H -3.14 -0.05 -1.19; H -1.72 -1.41 -2.65; H -2.67 -2.32 -0.66; H -0.64 -2.09 -0.21"}]}], "rates": {"°C": [100, 200, 300, 400], "log10_rate_constant_cm3_per_molecule_and_s": {"ωB97M-V": [-40.6, -34.9, -31.2, -28.5], "PW6B95-D3(BJ)": [-39.4, -34.0, -30.4, -27.9], "PBE0-D3(BJ)": [-38.2, -33.0, -29.6, -27.2], "r²SCAN-D4": [-40.2, -34.6, -30.9, -28.3], "range": [2.4, 1.9, 1.6, 1.3]}, "ωB97M-V_log10_chance_per_collision": [-31.2, -25.6, -21.9, -19.3], "ωB97M-V_limited_at_300_°C_by": "a saddle", "ωB97M-V_tunnelling_factor_at_the_highest_saddle": [1.1, 1.1, 1.0, 1.0]}, "run_times": ["search over shapes, conformers and spins, with the learned potential OrbMol-v2, 4 runs (2 to 17 atoms): 10 to 84 s each on 4 vCPUs (AMD EPYC, Intel Xeon).", "ωB97X-D3(BJ) relaxations and vibrations, and single points in four functionals, in PySCF, 2 runs (14 to 17 atoms): 940 to 1,382 s each on 8 vCPUs (AMD EPYC).", "ωB97X-D3(BJ) relaxations and vibrations, and single points in four functionals, in PySCF, 2 runs (2 to 5 atoms): 8 to 24 s each on 4 vCPUs (AMD EPYC).", "search for a reaction's path, with the learned potential OrbMol-v2, 2 runs (19 atoms): 407 to 588 s each on 16 vCPUs (AMD EPYC, Intel Xeon).", "ωB97X-D3(BJ) saddle search and vibrations, and single points in four functionals, in PySCF (19 atoms): 2,817 s on 16 vCPUs (AMD EPYC).", "CCSD(T) in a triple-zeta basis, and MP2 in that and a quadruple-zeta one, in PySCF, 2 runs (14 to 17 atoms): 2,905 to 5,868 s each on 32 vCPUs (AMD EPYC, Intel Xeon).", "CCSD(T) in a triple-zeta basis, and MP2 in that and a quadruple-zeta one, in PySCF, 2 runs (2 to 5 atoms): 4 to 38 s each on 4 vCPUs (AMD EPYC)."]}